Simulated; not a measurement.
{"film": "amorphous In–Ga oxide (In:Ga = 2:1)", "defect": "a doubly ionised oxygen vacancy", "series": "Oxygen vacancies in whole cells of amorphous In–Ga–Zn oxides, from film to film", "method": "Plane-wave PAW DFT in our DFT code, at the one k-point (¼, ¼, ¼) and at the film's own fixed lattice. r²SCAN found the structures, with the middle of a smooth cutoff at 330 eV in the searches and then at 540 eV. HSE06, DD-PBE0 and HISS are single points at those structures, at 510 eV. DD-PBE0 has 1/ε∞ = 0.259 of exact exchange, by the film's calculated ε∞, and HISS is a double range-separated hybrid. An even number of electrons was relaxed without spin, and then tested for a lower magnetic state in r²SCAN, but not in the hybrids. \"HSE06, relaxed\" has each structure converged again in HSE06. The search alone was at the k-point (½, ½, ½). A site is named by the metals about its O in the perfect film. A vacancy's site is the O's place that is left over when all O are matched to those by the least movement. The vacancy was relaxed at every O, and again with each near O halfway into it. Further starts came from a learned potential, which relaxed nine hard shakes at every O, and annealed the 16 lowest sites for 16 ps at up to 900 K. The neutral vacancy was relaxed at every O and about the lowest ionised forms, with metals drawn together, but had no anneal of its own, which may raise the level. A neutral form counts only if it keeps its electrons, though one that gives them to the conduction band may lie lower. A minimum or a hop wasn't kept if its atoms that move over 0.5 Å (16 or more, for a neutral form) form a chain across the cell, and so join their own images. A glass can relax for good when it's disturbed. So at low or limiting minima the defect was undone and the film relaxed, and any gain of over 0.05 eV was added back there, and at each minimum that is nearer to that film than to the first. That test can miss a gain, so a low site may still owe some of its depth to one. It can also find a gain that a form hadn't taken, which puts that form too high. A vacancy's O was put back in its own place and in other holes, 24 of them for the lowest sites. Hops between those minima were then tried in rounds, the likeliest to carry the flow first, by nudged elastic bands, and each saddle was converged and relaxed down both sides. It gets the lesser of their gains, and lies no lower than either. A converged elastic band also joins its own ends, at its top, and a low one that failed to was run longer, with twice the images. A band can step over a narrow saddle or a gain, or pass through a minimum or a hop that spans the cell, and so may join its ends too low. A minimum's chain across the cell was counted from the first film. But once the search had ended, up to two refused minima of charge +2 were tested further, if they lay over 0.05 eV under the lowest and had no chain as counted from a film that had relaxed for good. Each was kept if it stayed that low after more tests for a gain, and also after allowing for its change against plain vacancies in a cell four times as large. A gain that those tests found was also added back at any kept minimum that is nearer to its film than to every earlier one. The long-range barrier is the top of the lowest way that was found from a site to its own periodic image, over the cell's lowest site, without the zero-point energy. The diffusivity D is that of one defect in equilibrium on the whole periodic network, as the mean of three axes. The search aims at the lowest way in any direction, so D is often that of one channel, which repeats from cell to cell. Rates are from harmonic transition-state theory with quantum modes and no thermal expansion, times Skodje and Truhlar's tunnelling factor for a parabolic barrier. A prefactor is one saddle's rate divided by exp(−barrier/kT), so it includes the zero-point energy, which the barrier leaves out. Every method's rate has r²SCAN's prefactor, in which any other mode within 15 cm⁻¹ of zero counts as 15. The modes are the whole cell's, at the search's settings. A site's share of the time includes its vibrations' free energy, and a rate from the lowest site counts only for that site's share. Only the sites and saddles that matter most were converged at 540 eV, and have their own hybrids and modes. The rest keep the search's energies, moved as those moved on average, though a hybrid can reorder them by a few tenths of an eV. A linear fit of ours, of the hybrids' energies to interatomic distances, then picked any further minima of charge +2 that a hybrid might put under the lowest, and up to three of those were converged too. One was passed over if it lay in another relaxed film, or if its own or a neighbour's undoing showed a gain in r²SCAN, or by that fit one of over half its depth in a hybrid. No value is the fit's. It also picked saddles to converge, where their assumed heights made a hybrid's way across seem too low or too high. A step's free energy is never taken as lower than that of either end. Where unconverged minima more than halved D in that way, the weightiest were converged too. A missed hop would make D too low, and a missed deeper site too high. A real film also has rarer and deeper sites than one cell, and other defects that trap, so fewer defects should move more slowly there. A formation energy has the Fermi level at the same method's conduction edge, with the atoms at rest, counts O from ½O₂ and H from ½H₂, and has Kumagai and Oba's correction for a charge's images, as the mean over the cell's converged structures at that charge. The level is the Fermi level at which the lowest forms that were found at the two charges tie, wherever they lie in the cell. It's counted from that edge, so one in the gap is negative. D is the vacancy's, as the net flow of O that it carries, and not a tracer's. D at the edge is for the Fermi level at the conduction edge, if the ionised vacancy freely becomes the cell's lowest neutral one, which is assumed not to move. That one's hops would raise it, and a lower neutral form would lower it. It leaves out the charge +1, and the change in vibrations between those two. In, Ga and Zn count as bonded to O within 2.65, 2.35 and 2.5 Å, and to H within 2.45, 2.2 and 2.25. A bond to O is broken or made if it passes that by 0.15 Å on both sides.", "film's_making": "The film is modelled by 8 cubic, periodic and stoichiometric cells of 180 atoms, with no surface and no hydrogen of their own. A learned potential cooled each from a melt, at 10 K/ps from 1,900 to 700 K, at no pressure. r²SCAN relaxed the cells to zero pressure, though a cube keeps a shear stress of about 1 GPa, and aged them: it put a vacancy (neutral, and +2) or a proton at each O, or a hydride beside each metal atom, relaxed, undid that and relaxed again, and kept any form that was over 0.04 eV lower with no O–O or metal–metal bond. A wider search can still find lower ones. A sputtered or ALD film isn't made so, and its structure may differ.", "known_errors": "An ionised vacancy's change fills much of so small a cell, so one cell's figures are rough. In six cells of different compositions, r²SCAN's search went on with more starts at every O, about 65% more hops and a longer anneal at 1,000 K. That found a lower way across in three, by 0.10 to 0.32 eV, and moved the barrier by 0.13 eV (root mean square; 9%) and D at 300 °C by 0.9 of a decade. In 12 cells the lowest site and the two weightiest saddles were converged again in a cell eight times as large, in r²SCAN at the lower cutoff and with no new search. The heights of 19 saddles moved by 0.27 eV (root mean square; 19% of the mean barrier), and by up to 0.8, while 5 didn't converge. None of those cells was of lowered density. A minimum that is nearer to several relaxed films than to the first takes the greatest of their gains, which may be too much. At the search's own sites every method takes r²SCAN's gain, which the lowest has in about a third of the cells. Some of a site's depth in a hybrid may be a gain of the film's that r²SCAN lacks. The remaining tests were of single hops in such films. At the full cutoff and with opposite finite differences, 12 hops' r²SCAN prefactors moved by 0.08 of a decade (root mean square; 20%), but the harmonic approximation itself wasn't tested. At the same structures, 31 r²SCAN barriers differed in VASP by 0.05 eV (root mean square; 6%). Against the RPA at the same structures, 36 barriers of defects with H were on average 12% lower in r²SCAN, and 7 to 8% in HSE06 and DD-PBE0, while HISS's scattered by 12%. For 24 of bare vacancies, the root mean square difference was 5% in HSE06 and DD-PBE0, 10% in r²SCAN and 14% in HISS.", "lab_check": "We found no measured barrier or rate that is known to be this defect's, so these values are unchecked. Models of films' anneals and transistors' drift that were built on like calculations have missed their tests against measurements.", "cell": {"name": "cell 1", "atoms": "In48 Ga24 O108", "side_Å": 13.25, "film's_density_g/cm³": 6.44, "defects_per_cm³": "4e+20"}, "search": "808 relaxations and 630 tried hops gave 488 minima and 258 saddles that were kept. Of those, 7 sites and 8 tops were converged at 540 eV and kept, which in r²SCAN at 300 °C have 97% of the defect's time and 54% of the resistance. The main ones are given.", "lowest_sites": [{"site": "O 118 (InGa2)", "film's_change": {"furthest_move": "O by 1.15 Å", "move_over_0.5_Å": "1 O, 1 Ga and 1 In", "bonds_broken": "1 Ga–O", "bonds_made": "2 Ga–O"}, "over_the_lowest_eV": {"r²SCAN": 0.0, "HSE06": 0.14, "DD-PBE0": 0.16, "HISS": 0.43, "HSE06, relaxed": 0.15}, "share_of_the_defect's_time_in_r²SCAN": {"100 °C": "91%", "400 °C": "54%"}}, {"site": "O 118 (InGa2)", "film's_change": {"furthest_move": "O by 1.12 Å", "move_over_0.5_Å": "2 O, 1 In and 1 Ga", "bonds_broken": "1 In–O and 1 Ga–O", "bonds_made": "2 In–O and 2 Ga–O"}, "over_the_lowest_eV": {"r²SCAN": 0.09, "HSE06": 0.22, "DD-PBE0": 0.23, "HISS": 0.47, "HSE06, relaxed": 0.23}, "share_of_the_defect's_time_in_r²SCAN": {"100 °C": "3%", "400 °C": "8%"}}, {"site": "O 143 (In3Ga)", "film's_change": {"furthest_move": "Ga by 1.55 Å", "move_over_0.5_Å": "1 Ga, 8 O and 2 In", "bonds_broken": "6 In–O and 3 Ga–O", "bonds_made": "1 In–O and 3 Ga–O"}, "over_the_lowest_eV": {"r²SCAN": 0.19, "HSE06": 0.0, "DD-PBE0": 0.0, "HISS": 0.0, "HSE06, relaxed": 0.0}, "share_of_the_defect's_time_in_r²SCAN": {"100 °C": "0%", "400 °C": "2%"}}], "lowest_way_across_in_r²SCAN": {"steps": 16, "sites": "O 105 (In2Ga), O 135 (In2Ga), O 106 (InGa2), O 177 (In3Ga), O 122 (In3Ga), O 97 (In2Ga), O 143 (In3Ga), O 167 (In2Ga), O 118 (InGa2), O 125 (InGa2), O 105 (In2Ga)"}, "limiting_steps": [{"step": "O moves into the vacancy", "top": "a saddle", "sites": ["InGa2", "In2Ga"], "O_moves_Å": 2.1, "film's_change": {"furthest_move": "O by 2.10 Å", "move_over_0.5_Å": "6 O, 1 Ga and 2 In", "bonds_broken": "4 In–O and 2 Ga–O", "bonds_made": "4 Ga–O"}, "moving_O's_metals": "Ga at 1.83 Å (4 O), In at 2.03 Å (5 O)", "atoms_within_3.5_Å_of_the_moving_O_xyz": "O 0.00 0.00 0.00; Ga 1.12 -0.19 -1.44; In -1.89 0.69 -0.30; Ga 1.91 1.65 0.81; O 1.99 1.46 -1.13; O 2.17 -1.65 -1.02; O -0.92 -2.76 -0.51; O -1.43 -0.80 2.53; O 1.03 -2.26 1.80; O -1.32 2.38 -1.50; O 1.21 1.26 2.63; In 0.60 -0.65 3.05; O -2.17 1.88 1.43; O 0.54 0.25 -3.18; O -2.41 -0.31 -2.16; O 0.33 3.12 1.05; In -1.22 -2.65 1.60; Ga -1.97 -2.13 -1.87", "imaginary_wavenumber_cm⁻¹": 76, "over_the_lowest_site_eV": {"r²SCAN": 1.3, "HSE06": 1.5, "DD-PBE0": 1.53, "HISS": 1.99, "HSE06, relaxed": 1.47}, "prefactor_from_r²SCAN's_lowest_site_THz": {"100 °C": 2200.0, "200 °C": 1900.0, "300 °C": 1800.0, "400 °C": 1700.0}, "share_of_the_network's_resistance_in_r²SCAN": {"100 °C": "60%", "400 °C": "18%"}}, {"step": "O moves into the vacancy", "top": "a saddle", "sites": ["In3Ga", "In3Ga"], "O_moves_Å": 1.64, "film's_change": {"furthest_move": "O by 1.64 Å", "move_over_0.5_Å": "3 O", "bonds_broken": "1 In–O", "bonds_made": "1 In–O and 1 Ga–O"}, "moving_O's_metals": "Ga at 1.78 Å (4 O), In at 2.03 Å (4 O)", "atoms_within_3.5_Å_of_the_moving_O_xyz": "O 0.00 0.00 0.00; Ga 0.54 1.54 -0.71; In -1.62 -0.75 -0.96; O 1.35 1.12 2.18; O 2.11 1.07 -1.52; O -0.34 -1.72 2.34; In 2.74 -0.77 -0.75; O -0.54 -1.99 -2.12; Ga 0.39 -0.19 2.96; O -0.74 2.73 -1.27; O 1.14 2.93 0.49; O -1.46 2.10 2.10; O -3.04 -1.49 0.29", "imaginary_wavenumber_cm⁻¹": 65, "over_the_lowest_site_eV": {"r²SCAN": 1.05, "HSE06": 0.9, "DD-PBE0": 0.91, "HISS": 1.0, "HSE06, relaxed": 0.89}, "prefactor_from_r²SCAN's_lowest_site_THz": {"100 °C": 13.0, "200 °C": 18.0, "300 °C": 21.0, "400 °C": 23.0}, "share_of_the_network's_resistance_in_r²SCAN": {"100 °C": "5%", "400 °C": "18%"}}, {"step": "O moves into the vacancy", "top": "a saddle", "sites": ["InGa2", "In2Ga"], "O_moves_Å": 2.03, "film's_change": {"furthest_move": "O by 2.03 Å", "move_over_0.5_Å": "4 O, 2 In and 1 Ga", "bonds_broken": "1 In–O and 2 Ga–O", "bonds_made": "3 Ga–O"}, "moving_O's_metals": "Ga at 1.84 Å (4 O), In at 2.04 Å (5 O)", "atoms_within_3.5_Å_of_the_moving_O_xyz": "O 0.00 0.00 0.00; Ga 1.05 -0.29 -1.48; In -1.94 0.56 -0.28; Ga 1.78 1.49 0.76; O 1.95 1.35 -1.21; O 2.07 -1.78 -1.10; O -1.54 -0.92 2.47; O 1.15 1.13 2.62; O -0.83 -2.90 -0.61; O -1.47 2.27 -1.47; O 0.95 -2.27 1.90; O 0.25 3.00 1.03; O -2.25 1.78 1.43; O 0.48 0.13 -3.22; O -2.43 -0.46 -2.16; In 0.44 -0.74 3.22; In -1.18 -2.75 1.52; O 3.25 0.21 0.98", "imaginary_wavenumber_cm⁻¹": 80, "over_the_lowest_site_eV": {"r²SCAN": 1.25, "HSE06": 1.42, "DD-PBE0": 1.45, "HISS": 1.88, "HSE06, relaxed": 1.41}, "prefactor_from_r²SCAN's_lowest_site_THz": {"100 °C": 39.0, "200 °C": 35.0, "300 °C": 33.0, "400 °C": 32.0}, "share_of_the_network's_resistance_in_r²SCAN": {"100 °C": "7%", "400 °C": "2%"}, "sets_the_barrier_in": ["r²SCAN"]}, {"step": "O moves into the vacancy", "top": "a saddle", "sites": ["In3Ga", "In2Ga"], "O_moves_Å": 2.28, "film's_change": {"furthest_move": "O by 2.28 Å", "move_over_0.5_Å": "10 O", "bonds_broken": "5 In–O and 1 Ga–O", "bonds_made": "2 In–O and 4 Ga–O"}, "moving_O's_metals": "Ga at 1.80 Å (4 O), In at 2.03 Å (5 O), In at 2.59 Å (5 O)", "atoms_within_3.5_Å_of_the_moving_O_xyz": "O 0.00 0.00 0.00; Ga 0.27 1.35 1.15; In -1.60 -0.49 -1.16; O 2.13 0.92 0.82; In 1.93 -1.10 1.35; Ga 2.35 0.46 -1.18; O -0.80 -2.49 -0.62; O 2.31 -1.38 -0.68; O -2.75 -0.85 0.73; O 0.11 0.80 2.92; O -2.07 1.42 -1.88; O 0.48 -2.09 2.33; O -0.09 3.08 0.81; O 1.76 2.13 -1.74; In -1.57 -2.55 1.42; In 1.06 -2.61 -1.76; O -0.04 -1.32 -3.22", "imaginary_wavenumber_cm⁻¹": 82, "over_the_lowest_site_eV": {"r²SCAN": 1.26, "HSE06": 1.23, "DD-PBE0": 1.25, "HISS": 1.41, "HSE06, relaxed": 1.23}, "prefactor_from_r²SCAN's_lowest_site_THz": {"100 °C": 5.6, "200 °C": 7.1, "300 °C": 8.1, "400 °C": 8.8}, "share_of_the_network's_resistance_in_r²SCAN": {"100 °C": "2%", "400 °C": "5%"}, "sets_the_barrier_in": ["HSE06", "HSE06, relaxed"]}, {"step": "O moves into the vacancy", "top": "a saddle", "sites": ["In2Ga", "In3Ga"], "O_moves_Å": 2.29, "film's_change": {"furthest_move": "O by 2.29 Å", "move_over_0.5_Å": "6 O", "bonds_broken": "2 In–O and 3 Ga–O", "bonds_made": "4 In–O and 1 Ga–O"}, "moving_O's_metals": "Ga at 1.81 Å (4 O), In at 2.02 Å (5 O)", "atoms_within_3.5_Å_of_the_moving_O_xyz": "O 0.00 0.00 0.00; Ga 0.18 1.30 1.25; In -1.66 -0.55 -1.01; O 2.01 0.96 0.90; Ga 2.24 0.43 -1.04; In 1.91 -1.08 1.50; O -0.83 -2.55 -0.45; O 2.28 -1.43 -0.51; O -2.68 -0.87 0.94; O -2.13 1.36 -1.72; O 0.04 0.73 3.02; O 1.69 2.11 -1.64; O -0.14 3.04 0.96; In 1.02 -2.65 -1.57; O 0.49 -2.13 2.48; O -0.07 -1.39 -3.07; In -1.58 -2.61 1.60", "imaginary_wavenumber_cm⁻¹": 90, "over_the_lowest_site_eV": {"r²SCAN": 1.25, "HSE06": 1.24, "DD-PBE0": 1.25, "HISS": 1.38, "HSE06, relaxed": 1.24}, "prefactor_from_r²SCAN's_lowest_site_THz": {"100 °C": 1.9, "200 °C": 2.5, "300 °C": 2.9, "400 °C": 3.2}, "share_of_the_network's_resistance_in_r²SCAN": {"100 °C": "1%", "400 °C": "2%"}, "sets_the_barrier_in": ["DD-PBE0", "HISS"]}], "long-range_barrier_eV": {"r²SCAN": 1.25, "HSE06": 1.23, "DD-PBE0": 1.25, "HISS": 1.38, "HSE06, relaxed": 1.23}, "its_range_across_methods": {"eV": 0.15, "percent_of_their_mean": 12}, "that_barrier_plus_the_lowest_site's_formation_energy_eV": {"r²SCAN": 2.65, "HSE06": 2.67, "DD-PBE0": 3.37, "HISS": 3.6, "HSE06, relaxed": 2.78}, "plainly_relaxed_vacancies_over_the_lowest_site_in_r²SCAN_eV": {"least": 0.0, "median": 1.44}, "level_(+2/0)_between_the_lowest_forms,_from_the_conduction_edge_eV": {"r²SCAN": 0.69, "HSE06": 0.51, "DD-PBE0": 0.19, "HISS": 0.29, "HSE06, relaxed": 0.47}, "diffusivity": {"100 °C": {"log10_of_D_in_cm²/s": {"r²SCAN": -16.6, "HSE06": -17.3, "DD-PBE0": -17.5, "HISS": -19.6, "HSE06, relaxed": -17.3}, "range_in_decades": 3.0, "log10_of_D_at_the_edge": "the same"}, "200 °C": {"log10_of_D_in_cm²/s": {"r²SCAN": -13.1, "HSE06": -13.8, "DD-PBE0": -14.0, "HISS": -15.6, "HSE06, relaxed": -13.8}, "range_in_decades": 2.5, "log10_of_D_at_the_edge": "the same"}, "300 °C": {"log10_of_D_in_cm²/s": {"r²SCAN": -11.0, "HSE06": -11.5, "DD-PBE0": -11.7, "HISS": -13.0, "HSE06, relaxed": -11.5}, "range_in_decades": 2.1, "log10_of_D_at_the_edge": "the same"}, "400 °C": {"log10_of_D_in_cm²/s": {"r²SCAN": -9.5, "HSE06": -9.9, "DD-PBE0": -10.0, "HISS": -11.2, "HSE06, relaxed": -9.8}, "range_in_decades": 1.7, "log10_of_D_at_the_edge": "the same"}}, "Arrhenius_fit_of_D": {"activation_energy_eV": {"r²SCAN": 1.18, "HSE06": 1.24, "DD-PBE0": 1.25, "HISS": 1.39, "HSE06, relaxed": 1.24}, "log10_of_D0_in_cm²/s": {"r²SCAN": -0.6, "HSE06": -0.7, "DD-PBE0": -0.7, "HISS": -0.8, "HSE06, relaxed": -0.5}}, "notes": ["The defect was undone at 33 minima of charge +2, and gains of up to 0.28 eV were added back at 7 of all 488."], "run_times": ["rough r²SCAN relaxations of a search, in our DFT code (180 atoms): 30 s on 8 vCPUs (AMD EPYC).", "rough r²SCAN searches for saddles, from guesses or nudged elastic bands, with their descents, in our DFT code, 210 runs (179 atoms): 34 to 161 s each on one H200.", "rough r²SCAN relaxations of a search, in our DFT code, 148 runs (180 atoms): 8 to 37 s each on one H200.", "rough r²SCAN nudged elastic bands with twice the images, and their saddles and descents, in our DFT code (179 atoms): 46 s on one H200.", "r²SCAN relaxation and single point, in our DFT code, 7 runs (179 atoms): 12 to 18 s each on one H200.", "single points in HSE06, DD-PBE0, HISS, with the search for lower states, in our DFT code, 15 runs (179 atoms): 37 to 75 s each on one H200.", "HSE06 relaxation and single point, in our DFT code, 7 runs (179 atoms): 20 to 30 s each on one H200.", "the whole cell's rough r²SCAN force constants, by finite differences, in our DFT code, 15 runs (179 atoms): 128 to 197 s each on one H200.", "r²SCAN saddle search and single point, in our DFT code, 8 runs (179 atoms): 12 to 19 s each on one H200.", "HSE06 saddle search and single point, in our DFT code, 8 runs (179 atoms): 27 to 53 s each on one H200.", "the molecule O₂ in each method, in our DFT code (2 atoms): 82 s on one H200."]}